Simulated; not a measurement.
{"formula": "La2Te5O13", "space_group": "P-1", "property": "band gap", "method": {"name": "HSE06, without phonons or spin–orbit coupling, but for the values that name the coupling", "program": "dft", "known_error": "In our tests on crystals other than halides to which it gave 4 to 6 eV, HSE06 missed 14 measured band gaps by 0.4 eV on average, nearly always too narrow, and 28 edges of absorption by as much, either way."}, "notes": ["HSE06's band edges were sought on its k-mesh, at points where the ground state's bands lie at or near their edges, and where its own levels pointed to a narrower gap. So a place that symmetry doesn't fix is usually taken from those bands, and is only rough.", "The change that spin–orbit coupling makes to the gap is from HSE06 made self-consistent with it.", "Coordinates of k are in the reciprocal axes of the conventional cell."], "values": {"band_gap_eV": 4.35, "gap_type": "indirect, but nearly direct", "valence_top_at": "near k = (0.35, −0.02, 0.23)", "conduction_bottom_at": "near k = (0.42, 0.2, −0.1)", "least_direct_gap_eV": 4.38, "least_direct_gap_at": "near k = (0.47, 0.08, −0.04)", "band_gap_with_spin_orbit_eV": 4.3, "least_direct_gap_with_spin_orbit_eV": 4.33}, "structure": {"cell": {"a": 7.285, "b": 8.778, "c": 10.681, "alpha": 89.38, "beta": 86.69, "gamma": 74.93}, "sites": [["La", "2i", 0.0129, 0.2574, 0.2591], ["La", "2i", 0.4472, 0.4778, 0.3206], ["Te", "2i", 0.1127, 0.3489, 0.6091], ["Te", "2i", 0.1412, 0.7992, 0.1327], ["Te", "2i", 0.2959, 0.3789, 0.9798], ["Te", "2i", 0.2879, 0.8862, 0.474], ["Te", "2i", 0.4179, 0.9056, 0.8054], ["O", "2i", 0.0283, 0.0083, 0.1755], ["O", "2i", 0.0774, 0.3319, 0.0504], ["O", "2i", 0.0572, 0.2808, 0.7794], ["O", "2i", 0.0692, 0.823, 0.527], ["O", "2i", 0.1176, 0.4897, 0.394], ["O", "2i", 0.2316, 0.4895, 0.679], ["O", "2i", 0.3069, 0.7561, 0.264], ["O", "2i", 0.3096, 0.7353, 0.7941], ["O", "2i", 0.3347, 0.5072, 0.1093], ["O", "2i", 0.3305, 0.9814, 0.629], ["O", "2i", 0.35, 0.2072, 0.2719], ["O", "2i", 0.4592, 0.6861, 0.4927], ["O", "2i", 0.4799, 0.1886, 0.017]], "relaxed_in": "r²SCAN+rVV10", "starting_structure": "a guess, made by putting other elements into another crystal's structure, and relaxing or resizing it with learned potentials"}, "ground_state": {"method": "r²SCAN+rVV10", "program": "dft", "energy_above_hull_meV_per_atom": 15, "band_gap_eV": 3.56, "band_gap_with_spin_orbit_eV": 3.51, "magnetic_order": "none"}, "notes_on_the_results": {"notes": ["At their nearest, the two edges' k-points lie 0.25 Å⁻¹ apart."]}, "run_times": {"this_property": ["HSE06 single point with band energies, 2 runs (40 atoms): 54 s (8 k-points, bands at 3 k-points) and 71 s (12 k-points, bands at 9 k-points) on 32 vCPUs (Intel Xeon).", "HSE06+SOC single point with band energies (40 atoms, 8 k-points, bands at 3 k-points): 6.3 min on 32 vCPUs (Intel Xeon).", "Together these used 4.5 vCPU-hours."]}}